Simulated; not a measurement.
{"formula": "Ac2Ta2O7Cl2", "space_group": "C2/m", "property": "band gap", "method": {"name": "HSE06, without phonons or spin–orbit coupling, but for the values that name the coupling", "program": "dft"}, "notes": ["The change that spin–orbit coupling makes to the gap is from HSE06 made self-consistent with it.", "Coordinates of k are in the reciprocal axes of the conventional cell."], "values": {"band_gap_eV": 4.43, "gap_type": "indirect", "valence_top_at": "zone-boundary point k = (0.5, 0.5, 0)", "conduction_bottom_at": "zone-boundary point k = (1, 0, −0.5)", "least_direct_gap_eV": 4.54, "least_direct_gap_at": "zone-boundary point k = (1, 0, 0)", "band_gap_with_spin_orbit_eV": 4.37, "least_direct_gap_with_spin_orbit_eV": 4.48}, "structure": {"cell": {"a": 15.77, "b": 4.001, "c": 7.088, "beta": 112.62}, "sites": [["Ac", "4i", 0.3134, 0, 0.3344], ["Ta", "4i", 0.0328, 0, 0.29], ["O", "2a", 0, 0, 0], ["O", "4i", 0.0768, 0, 0.649], ["O", "4i", 0.1667, 0, 0.4185], ["O", "4i", 0.4611, 0, 0.6776], ["Cl", "4i", 0.3244, 0, 0.9272]], "relaxed_in": "r²SCAN", "starting_structure": "a guess, made by putting other elements into another crystal's structure, and relaxing or resizing it with learned potentials"}, "ground_state": {"method": "r²SCAN", "program": "dft", "energy_above_hull_meV_per_atom": 23, "band_gap_eV": 3.42, "band_gap_with_spin_orbit_eV": 3.36, "magnetic_order": "none"}, "notes_on_the_results": {"on_the_method": {"known_error": "In our tests on 35 oxides of early transition metals to which it gave over 4 eV, HSE06's gap was always wider than the measured one, mostly an edge of absorption, by 1.0 eV on average."}}, "run_times": {"this_property": ["HSE06 single point with band energies, 2 runs (13 atoms): 8 s (16 k-points, bands at 3 k-points) and 18 s (36 k-points, bands at 6 k-points) on 16 vCPUs (AMD EPYC).", "HSE06+SOC single point with band energies (13 atoms, 16 k-points, bands at 3 k-points): 5.0 min on 32 vCPUs (Intel Xeon).", "Together these used 2.8 vCPU-hours."]}}